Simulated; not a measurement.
{"formula": "Ca3La4O9", "space_group": "R3", "property": "surface energy and band edges", "of": {"face": "(0 1 -1 2)", "terminations": ["Ca, with O at 0.27 Å, O at 0.84 Å, Ca at 1.14 Å and O at 1.46 Å beneath it as cut", "O, with Ca at 0.24 Å, O at 0.49 Å and La at 0.86 Å beneath it as cut"]}, "method": {"name": "r²SCAN on a slab", "program": "dft"}, "notes": ["The cut breaks 10.4 Ca–O (2.26 to 2.85 Å) and 5.2 La–O (2.28 to 2.38 Å) bonds per nm², for the two new faces together.", "The slab's two sides differ, so its energy and stress are their means, and any pair of numbers is in the order of the terminations.", "The slab is bare and stoichiometric. A learned potential (PET-OMat) chose its cut.", "The remaining notes are on the crystal's structure and ground state.", "The gap in r²SCAN is typically 20 to 30% too narrow, by our tests."], "caution": "Some of these results are doubtful; see the notes after them.", "values": {"mean_surface_energy_J_per_m2": null, "ionisation_energy_eV": null, "electron_affinity_eV": null}, "structure": {"cell": {"a": 6.029, "c": 26.612}, "sites": [["Ca", "3a", 0, 0, 0], ["Ca", "3a", 0, 0, 0.1808], ["Ca", "3a", 0, 0, 0.5635], ["La", "3a", 0, 0, 0.3064], ["La", "3a", 0, 0, 0.4365], ["La", "3a", 0, 0, 0.7376], ["La", "3a", 0, 0, 0.8722], ["O", "9b", 0.0229, 0.6668, 0.036], ["O", "9b", 0.0269, 0.3381, 0.9225], ["O", "9b", 0.0233, 0.6948, 0.4857]], "relaxed_in": "r²SCAN", "starting_structure": "a guess, made by putting other elements into a known structure and scaling its cell", "slab": {"atoms": 80, "thickness_A": 24.3, "surface_cell": {"a": 6.03, "b": 9.53, "gamma": 90.0}}}, "ground_state": {"method": "r²SCAN", "program": "dft", "energy_above_hull_meV_per_atom": 186, "magnetic_order": "none"}, "notes_on_the_results": {"notes": ["Those differ slightly, which adds to the error of any difference between the runs, and can by itself fail a check.", "As cut, the slab has an electric field inside, from a polar cut or from charge that passes between its sides, and it wasn't relaxed. Another termination of this face needn't have one. Such a field tilts a slab's levels, and makes its energy depend on its thickness. So its figures are unreliable, and none is given as a value.", "The remaining notes are on the crystal's structure and ground state.", "The crystal's relaxation moved far from the starting structure."], "on_the_method": {"known_error": "None applies, since it gives no value."}}, "run_times": {"this_property": ["The learned potential PET-OMat, first guess at the structure, which DFT may not use (16 atoms): 8 s on 4 vCPUs (Intel Xeon).", "The learned potential PET-OMat, screening and relaxations of candidate slabs, 5 runs (at most 128 atoms): from 2.1 min (1 face) to 18 min (15 faces) on 16 vCPUs (AMD EPYC), summing to 32 min.", "r²SCAN single point, 2 runs (48 atoms, cell with vacuum): 57 s (16 k-points) and 2.9 min (81 k-points) on 16 vCPUs (AMD EPYC).", "r²SCAN single point, 5 runs (16 atoms): from 22 s (48 k-points) to 28 s (60 k-points) on 4 vCPUs (AMD EPYC), summing to 2.0 min.", "r²SCAN single point, 17 runs: from 10 s (32 atoms, 24 k-points) to 8.6 min (80 atoms, 54 k-points, cell with vacuum) on 16 vCPUs (AMD EPYC), summing to 37 min.", "r²SCAN relaxation in a fixed cell, 3 runs (cell with vacuum): from 97 s (96 atoms, 3 k-points, 8 steps) to 4.8 min (144 atoms, 3 k-points, 13 steps) on 16 vCPUs (AMD EPYC), summing to 8.6 min.", "r²SCAN single point with band energies (144 atoms, 4 k-points, bands at 11 k-points, cell with vacuum): 4.5 min on 16 vCPUs (AMD EPYC).", "r²SCAN single point with band energies, 2 runs (16 atoms, bands at 1 k-point): 8 s (32 k-points) and 8 s (25 k-points) on 4 vCPUs (AMD EPYC).", "HSE06 single point with band energies (16 atoms, 25 k-points, bands at 2 k-points): 23 s on 16 vCPUs (AMD EPYC).", "Together these used 23 vCPU-hours.", "These runs were for 8 cuts of its faces together."]}}